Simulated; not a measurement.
{"material": "Fd-3m HfW₂(110) on I-43d Bi₄Si₃O₁₂(110)", "family": "metals on semiconductors and insulators", "design": {"substrate": "Bi4Si3O12", "film": "HfW2", "fit": 1}, "method": "One abrupt interface between two stoichiometric slabs in vacuum, at 0 K, with the film strained to the substrate. Indices are on the axes of each space group's standard setting. Each crystal was relaxed beforehand in r²SCAN+rVV10 in VASP. The learned potential PET-MAD ranked its faces and endings, and with D3 chose the arrangement, and but for magnetic metals and some other magnets set the film's thinning and inner displacements and each slab's far face, which DFT holds as they are. r²SCAN+rVV10 in our DFT code (PAW, 480 eV, dipole correction) relaxed up to 6 Å on each side of the interface, and the same atoms of each slab alone, for up to three pairs of endings. The values are those of the pair with the highest work of separation less the cost of its two cuts, which is the potential's less what the bare slabs gain in DFT. Band edges are those of the unstrained bulk crystals in HSE06, plus any spin–orbit shift, lined up by the atoms' potentials in each slab's middle, and followed to the interface along any field there. The spin–orbit shifts of Bi₄Si₃O₁₂ are HSE06's own, on that build. They're how far the whole zone's edges move, against the mean potential, when the coupling is turned on.", "check_against_measurements": {"summary": "The barriers were compared with published measurements on 249 pairs, whatever face was measured and with a pair's two barriers related by its measured gap, and were 0.45 eV off for electrons and 0.53 for holes (root mean square), with the largest misses on wide gaps. Their differences between two substrates under one metal beat predicting none, though for electrons only narrowly without the gaps of over 5 eV, but those between two metals on one substrate didn't: they were 0.44 eV off against 0.38, though 70% of those measured at 0.2 eV or more had the right sign. The works were compared with those of 62 pairs, mostly from liquid drops on ceramics or glass and then raised by 28% (the median by which the solid metals' calculated surface energies exceed their liquids' measured surface tensions), and were 0.76 J/m² too high on average, most of all on nitrides, SiC and diamond, and their differences were worse than predicting none (1.04 against 0.54 J/m²). The dipole is unchecked. Where two metals' barriers were calculated to differ by 0.65 eV or more, the measured difference was typically a third of that, so a ranking of metals is the calculation's, and may not hold in real contacts. The 25 electron barriers that were calculated at 0.6 eV or less, with 1.5 eV or more for holes, were 0.5 eV too low on average. About a fifth of the library was added after this comparison: most of its magnets, ordered alloys and semimetals, every crystal of over 24 atoms, and those with Pr, Nd or a noble gas. Eleven electron barriers with those metals, seven of them Cr's, were then 0.77 eV off, or 0.43 without Cr on BN, which was 2.2 eV too low. Three more were stopped unfinished.", "properties": {"electron barrier": {"bar": "missed, with an error in a change of substrate of 0.63 eV, against a bar of 0.40 and 1.31 for predicting no change", "least_change_taken_as_resolved": "0.65 eV"}, "hole barrier": {"bar": "missed, with an error in a change of substrate of 0.80 eV, against a bar of 0.40 and 1.71 for predicting no change", "least_change_taken_as_resolved": "0.8 eV"}}, "failed": {"a barrier's change between two metals on one substrate": "an error of 0.44 eV, against a bar of 0.40 and 0.38 for predicting no change", "work of separation": "an error in a change of 1.04 J/m², against a bar of 0.45 and 0.54 for predicting no change"}}, "known_limit": "Against measurements of liquid metals on crystals with a gap, this method's works of separation did worse than predicting no change. They are those of ideal, clean faces, and can be many times the measured ones, above all on diamond, SiC and nitrides.", "warnings": ["Only those faces of Bi₄Si₃O₁₂ that have small cells were tried, so it may have one of lower energy.", "Nothing tests how far the two crystals would react in time, or whether this interface could be grown. Other faces, endings or oxygen contents can give very different values."], "caution": "Some of these results are doubtful; see the notes after them.", "substrate": {"formula": "Bi4Si3O12", "space_group": "I-43d", "lattice_lengths_A": [10.239, 10.239, 10.239], "face": "(110)", "cells_in_the_ending": 1, "outer_planes_before_relaxing": "O, Bi at 0.6 Å, O at 1.1 Å, BiSiO₂ at 1.7 Å (the cut goes through a plane of Bi₂, and leaves it partly filled, with Bi)", "on_the_relaxed_bare_face": "each element's outermost atom lies at a depth of 0.0 Å for O, 0.7 Å for Bi and 1.3 Å for Si", "hse06_gap_eV": 4.69, "r2scan_rvv10_gap_without_spin_orbit_coupling_eV": 4.54, "spin_orbit_coupling_included": true, "bare_ionisation_energy_eV": 7.23, "bare_electron_affinity_eV": 2.54}, "film": {"formula": "HfW2", "space_group": "Fd-3m", "lattice_lengths_A": [7.558, 7.558, 7.558], "face": "(110)", "cells_in_the_ending": 1, "outer_planes_before_relaxing": "W, Hf₂W₂ at 1.3 Å, W₂ at 2.7 Å (the cut goes through a plane of W₂, and leaves it partly filled, with W)", "on_the_relaxed_bare_face": "each element's outermost atom lies at a depth of 0.0 Å for W and 1.2 Å for Hf", "note": "The lattice lengths are the unstrained crystal's, and the bare levels the strained film's.", "bare_work_function_eV": 4.09}, "fit": "2 cells of HfW₂(110) on 1 of Bi₄Si₃O₁₂(110), with [1-12] along [1-1-1], in 74.1 Å² and 155 atoms; the film is strained by −4.2% and −4.2% in the plane and +3.1% along its normal", "values": {"electron_barrier_eV": 1.76, "hole_barrier_eV": 2.93, "work_of_separation_J_per_m2": 3.04, "shortest_distance_across_A": 1.95, "interface_dipole_eV": -0.21}, "standard_errors": {}, "definitions": {"electron_barrier_eV": "The substrate's conduction edge less the Fermi level.", "hole_barrier_eV": "The Fermi level less the substrate's valence edge.", "work_of_separation_J_per_m2": "The energy to part the interface into two relaxed slabs, with the film still strained.", "shortest_distance_across_A": "The shortest distance between an atom of the substrate and one of the film.", "interface_dipole_eV": "How far joining raises the film's levels against the substrate's, from where a common vacuum level puts them."}, "search": ["the learned potential PET-MAD, with D3's dispersion, relaxed 32 placings of 3 pairs of endings, and has a work of separation of 2.89 J/m² for this one", "Bi₄Si₃O₁₂ ends, before relaxing and in one cell of its face, in O, Bi at 0.6 Å, O at 1.1 Å, BiSiO₂ at 1.7 Å (the cut goes through a plane of Bi₂, and leaves it partly filled, with Bi)", "HfW₂ ends, before relaxing and in one cell of its face, in W, Hf₂W₂ at 1.3 Å, W₂ at 2.7 Å (the cut goes through a plane of W₂, and leaves it partly filled, with W)"], "other_endings": ["in the same DFT with HfW₂ ending in Hf₂W₂, W₂ at 1.3 Å, Hf₂W₂ at 2.7 Å, which ranks 0.41 J/m² behind: electron barrier 2.38 eV, hole barrier 2.31 eV, dipole −0.46 eV and work of separation 2.59 J/m², with a bare work function of 4.46 eV for HfW₂ and Hf–O nearest across (its joined cell's furthest atom, of Bi, moved 2.18 Å; less sure, for a rearranged joined cell, a rearranged bare slab and the start of a reaction or of mixing)", "in the same DFT with HfW₂ ending in W₂, Hf₂W₂ at 1.3 Å, W₂ at 2.7 Å, which ranks 0.51 J/m² behind: electron barrier 2.15 eV, hole barrier 2.54 eV, dipole −1.06 eV and work of separation 2.51 J/m², with a bare work function of 3.63 eV for HfW₂ and W–O nearest across (its joined cell's furthest atom, of Bi, moved 1.91 Å; less sure, for a rearranged joined cell, a rearranged bare slab and the start of a reaction or of mixing)"], "bonding": "shortest distance across 1.95 Å (W–O, the film's atom first); contacts within 1.17 times their covalent radii and 0.7 Å of both atoms' shortest: W–O 9.4 per nm² at 1.95–2.31 Å, Hf–O 5.4 per nm² at 2.07–2.20 Å, W–Bi 6.7 per nm² at 2.81–3.10 Å, Hf–Bi 1.3 per nm² at 2.97 Å", "structure": {"cell_A": [[8.867, 0.0, 0.0], [-2.956, 8.36, 0.0], [0.0, 0.0, 46.08]], "symbols": "O Bi O Si O O Bi O O Si O O Bi O O Si O O Bi Bi O O Si O O Bi O O Si O O Bi O O Si O O Bi Bi O O Si O O Bi O O Si O O Bi O O Si O O Bi Bi O O Si O O Bi O O Si O O Bi O O Si O O Bi Bi O O Si O O Bi O O Si O O Bi O O Si O Bi O W Hf Hf W W W W Hf Hf W W W W Hf Hf W W W W Hf Hf W W W W Hf Hf W W W W Hf Hf W W W W Hf Hf W W W W Hf Hf W W W W Hf Hf W W W W Hf Hf W W W", "substrate_atoms": 95, "positions_from_the_learned_potential_A": [[-1.24, 4.66, 6.86], [5.41, 4.82, 7.58], [4.1, 3.22, 7.82], [-0.74, 3.81, 8.14], [-0.19, 2.3, 8.01], [6.65, 3.7, 8.9], [0.67, 7.05, 8.48], [4.18, 0.7, 8.73], [4.49, 8.1, 8.98], [3.81, 2.23, 9.08], [0.28, 4.7, 9.08], [2.23, 2.37, 9.51], [0.36, 1.0, 9.52], [4.86, 5.55, 9.66], [2.39, 6.4, 9.51], [3.93, 6.91, 9.88], [-0.51, 7.37, 10.2], [4.6, 2.64, 10.46], [6.09, 4.13, 11.05], [1.61, 4.24, 10.76], [0.07, 2.56, 11.26], [3.82, 7.35, 11.44], [-0.73, 6.8, 11.72], [6.55, 6.5, 11.92], [0.09, 5.42, 11.95], [4.89, 0.67, 11.98], [6.56, 2.07, 12.25], [4.52, 4.6, 12.51], [-0.73, 2.07, 12.64], [-0.2, 7.9, 12.79], [-0.2, 0.61, 13.06], [4.91, 6.95, 13.27], [2.12, 4.02, 13.31], [3.86, 2.05, 13.34], [3.69, 3.66, 13.54], [2.76, 8.21, 13.85], [-0.57, 3.07, 13.93], [0.48, 4.92, 14.44], [1.96, 0.74, 14.44], [-2.05, 7.25, 14.96], [4.24, 4.03, 15.03], [2.22, 7.84, 15.35], [2.38, 6.23, 15.55], [0.64, 8.2, 15.58], [6.39, 2.77, 15.62], [-1.68, 4.79, 15.83], [1.28, 3.72, 16.09], [-2.22, 6.27, 16.25], [6.04, 0.36, 16.41], [5.08, 6.29, 16.68], [3.43, 4.86, 16.89], [1.6, 1.25, 16.93], [8.03, 2.23, 16.96], [0.74, 2.61, 17.16], [5.34, 3.25, 17.47], [-1.35, 6.75, 17.55], [3.0, 0.0, 18.06], [7.43, 0.0, 18.06], [3.08, 6.75, 18.58], [0.91, 3.25, 18.65], [5.17, 2.61, 18.97], [3.6, 2.23, 19.17], [6.04, 1.25, 19.2], [-1.0, 4.86, 19.24], [0.64, 6.29, 19.45], [1.39, 0.46, 19.52], [2.2, 6.3, 19.89], [5.79, 3.6, 20.1], [2.74, 4.81, 20.3], [1.91, 2.81, 20.5], [5.06, 8.16, 20.77], [-2.08, 6.31, 20.43], [-2.18, 7.9, 20.7], [-0.06, 4.17, 21.16], [2.29, 7.32, 21.17], [6.44, 0.95, 21.58], [4.9, 5.03, 21.57], [3.97, 3.24, 22.47], [-1.39, 8.35, 22.04], [-0.79, 3.68, 22.55], [8.05, 2.07, 22.52], [6.64, 4.4, 22.73], [0.38, 7.56, 22.85], [3.45, 1.1, 23.74], [2.87, 8.07, 23.77], [4.08, 2.57, 23.92], [0.12, 4.19, 23.85], [3.47, 3.3, 25.31], [1.11, 1.02, 25.45], [4.25, 5.7, 23.64], [1.99, 5.83, 25.1], [3.24, 6.6, 24.38], [5.61, 2.42, 24.57], [-2.17, 6.3, 24.53], [3.86, 7.25, 25.8], [6.09, 0.8, 39.22], [5.23, 7.69, 37.98], [-0.69, 2.47, 37.99], [5.24, 2.99, 38.14], [3.74, 0.88, 38.16], [1.58, 0.86, 36.8], [5.98, 0.88, 36.68], [6.7, 3.51, 35.35], [3.77, 2.45, 35.35], [3.78, 7.13, 35.33], [8.22, 0.87, 35.33], [5.98, 0.89, 33.97], [1.55, 0.88, 33.96], [5.24, 7.68, 32.58], [-0.66, 2.45, 32.58], [5.24, 2.97, 32.58], [3.77, 0.88, 32.58], [1.56, 0.89, 31.2], [5.97, 0.89, 31.21], [6.7, 3.5, 29.84], [3.77, 2.46, 29.76], [3.78, 7.14, 29.85], [8.2, 0.89, 29.84], [5.97, 0.93, 28.47], [1.57, 0.9, 28.41], [5.24, 7.65, 27.29], [-0.77, 2.46, 27.21], [5.16, 3.09, 26.71], [3.88, 0.78, 27.01], [6.08, 0.82, 25.65], [0.18, 4.98, 39.22], [2.27, 3.51, 37.98], [2.27, 6.65, 37.99], [-0.67, 7.17, 38.14], [6.7, 5.06, 38.16], [4.53, 5.04, 36.8], [0.07, 5.06, 36.68], [0.79, 7.69, 35.35], [-2.14, 6.63, 35.35], [0.83, 2.95, 35.33], [2.31, 5.05, 35.33], [0.07, 5.07, 33.97], [4.51, 5.06, 33.96], [2.28, 3.5, 32.58], [2.29, 6.63, 32.58], [-0.67, 7.15, 32.58], [6.72, 5.06, 32.58], [4.51, 5.05, 31.21], [0.07, 5.06, 31.21], [0.81, 7.68, 29.83], [-2.13, 6.63, 29.87], [0.82, 2.96, 29.82], [2.3, 5.06, 29.83], [0.08, 5.04, 28.46], [4.53, 5.01, 28.41], [2.29, 3.5, 27.07], [2.25, 6.61, 27.18], [-0.66, 7.15, 27.09], [6.73, 5.02, 27.07], [0.16, 4.94, 25.63]], "relaxed_positions_A": [[-1.24, 4.66, 6.86], [5.41, 4.82, 7.58], [4.1, 3.22, 7.82], [-0.74, 3.81, 8.14], [-0.19, 2.3, 8.01], [6.65, 3.7, 8.9], [0.67, 7.05, 8.48], [4.18, 0.7, 8.73], [4.49, 8.1, 8.98], [3.81, 2.23, 9.08], [0.28, 4.7, 9.08], [2.23, 2.37, 9.51], [0.36, 1.0, 9.52], [4.86, 5.55, 9.66], [2.39, 6.4, 9.51], [3.93, 6.91, 9.88], [-0.51, 7.37, 10.2], [4.6, 2.64, 10.46], [6.09, 4.13, 11.05], [1.61, 4.24, 10.76], [0.07, 2.56, 11.26], [3.82, 7.35, 11.44], [-0.73, 6.8, 11.72], [6.55, 6.5, 11.92], [0.09, 5.42, 11.95], [4.89, 0.67, 11.98], [6.56, 2.07, 12.25], [4.52, 4.6, 12.51], [-0.73, 2.07, 12.64], [-0.2, 7.9, 12.79], [-0.2, 0.61, 13.06], [4.91, 6.95, 13.27], [2.12, 4.02, 13.31], [3.86, 2.05, 13.34], [3.69, 3.66, 13.54], [2.76, 8.21, 13.85], [-0.57, 3.07, 13.93], [0.48, 4.92, 14.44], [1.96, 0.74, 14.44], [-2.05, 7.25, 14.96], [4.24, 4.03, 15.03], [2.22, 7.84, 15.35], [2.38, 6.23, 15.55], [0.64, 8.2, 15.58], [6.39, 2.77, 15.62], [-1.68, 4.79, 15.83], [1.28, 3.72, 16.09], [-2.22, 6.27, 16.25], [6.04, 0.36, 16.41], [5.08, 6.29, 16.68], [3.43, 4.86, 16.89], [1.6, 1.25, 16.93], [8.03, 2.23, 16.96], [0.74, 2.61, 17.16], [5.34, 3.25, 17.47], [-1.35, 6.75, 17.55], [3.0, 0.0, 18.06], [7.43, 0.0, 18.06], [3.08, 6.75, 18.58], [0.91, 3.25, 18.65], [5.17, 2.61, 18.97], [3.6, 2.23, 19.17], [6.04, 1.25, 19.2], [-1.0, 4.86, 19.24], [0.64, 6.29, 19.45], [1.43, 0.46, 19.53], [2.2, 6.29, 19.89], [5.78, 3.62, 20.08], [2.75, 4.78, 20.25], [1.91, 2.81, 20.52], [5.05, 8.19, 20.69], [-2.06, 6.31, 20.43], [-2.19, 7.9, 20.69], [-0.08, 4.14, 21.12], [2.36, 7.27, 21.17], [6.41, 0.91, 21.58], [4.89, 5.04, 21.57], [3.96, 3.27, 22.47], [-1.48, 8.35, 22.07], [-0.8, 3.67, 22.53], [8.02, 2.06, 22.5], [6.63, 4.4, 22.69], [0.28, 7.57, 22.94], [3.36, 1.15, 23.73], [2.78, 8.06, 23.82], [4.06, 2.6, 23.92], [0.15, 4.21, 23.77], [3.48, 3.34, 25.31], [1.18, 1.04, 25.49], [4.23, 5.73, 23.62], [2.02, 5.73, 25.18], [3.2, 6.58, 24.41], [5.6, 2.41, 24.54], [-2.2, 6.23, 24.58], [3.85, 7.26, 25.81], [6.1, 0.82, 39.27], [5.23, 7.7, 38.04], [-0.68, 2.48, 38.04], [5.24, 3.01, 38.2], [3.74, 0.9, 38.21], [1.58, 0.88, 36.85], [5.98, 0.9, 36.74], [6.7, 3.53, 35.41], [3.77, 2.46, 35.41], [3.78, 7.15, 35.38], [8.23, 0.89, 35.38], [5.98, 0.9, 34.03], [1.56, 0.9, 34.01], [5.24, 7.7, 32.64], [-0.66, 2.46, 32.64], [5.25, 2.99, 32.64], [3.77, 0.9, 32.64], [1.55, 0.91, 31.25], [5.97, 0.9, 31.24], [6.71, 3.51, 29.86], [3.77, 2.47, 29.8], [3.78, 7.16, 29.85], [8.2, 0.91, 29.85], [5.98, 0.94, 28.47], [1.58, 0.92, 28.45], [5.26, 7.65, 27.27], [-0.75, 2.5, 27.2], [5.18, 3.06, 26.71], [3.84, 0.85, 27.07], [6.05, 0.83, 25.66], [0.19, 5.0, 39.27], [2.28, 3.52, 38.04], [2.27, 6.66, 38.04], [-0.67, 7.19, 38.2], [6.7, 5.08, 38.21], [4.53, 5.06, 36.85], [0.07, 5.08, 36.74], [0.79, 7.71, 35.41], [-2.14, 6.64, 35.41], [0.83, 2.97, 35.38], [2.31, 5.07, 35.38], [0.07, 5.08, 34.03], [4.51, 5.08, 34.01], [2.29, 3.52, 32.64], [2.3, 6.64, 32.64], [-0.67, 7.17, 32.64], [6.72, 5.08, 32.64], [4.5, 5.08, 31.25], [0.07, 5.08, 31.25], [0.8, 7.71, 29.83], [-2.13, 6.64, 29.88], [0.82, 2.99, 29.84], [2.29, 5.07, 29.84], [0.06, 5.08, 28.48], [4.51, 5.01, 28.46], [2.3, 3.53, 27.08], [2.23, 6.63, 27.17], [-0.65, 7.16, 27.05], [6.72, 5.01, 27.11], [0.09, 4.94, 25.58]], "largest_force_eV_per_A": 0.055}, "notes_on_the_results": {"warnings": ["Bi₄Si₃O₁₂'s bare levels, and so the dipole, are those of its partly filled plane, and may be far from a real surface's. So may the line-up, where the crystals hardly bond.", "The joined cell has rearranged, moving an atom of O in Bi₄Si₃O₁₂ by 2.3 Å, and another search could end elsewhere.", "The crystals have begun to react or mix, and the values include that. These atoms have lost at least half of their shortest bonds to their own crystal, and are bonded to the other: 1 Bi of Bi₄Si₃O₁₂ (from O to W).", "Alone, the slab of Bi₄Si₃O₁₂ has rearranged, moving an atom of O by 1.2 Å. Its bare levels are that slab's, and the work is measured against it.", "The comparison with measurements had no search of the whole zone, and took every spin–orbit shift from r²SCAN, so it doesn't test how the edges of Bi₄Si₃O₁₂ are found here."]}, "run_times": ["structure search with the learned potential PET-MAD and D3 (155 atoms): 560 s on 16 vCPUs (AMD EPYC).", "r²SCAN+rVV10 potentials and edges of a bulk crystal in our DFT code (38 atoms): 25 s on 16 vCPUs (AMD EPYC).", "HSE06 band edges of a bulk crystal in our DFT code (38 atoms): 42 s on 60 vCPUs (AMD EPYC).", "r²SCAN+rVV10 relaxation of a slab in our DFT code, 7 runs (60 to 155 atoms): 135 to 2,264 s each on 16 vCPUs (Intel Xeon).", "r²SCAN+rVV10 single point of a slab in our DFT code, 7 runs (60 to 155 atoms): 90 to 1,017 s each on 16 vCPUs (Intel Xeon).", "HSE06 band edges of Bi₄Si₃O₁₂, at listed points and over the zone, in our DFT code (38 atoms): 83 s on 16 vCPUs (Intel Xeon).", "HSE06 band edges of Bi₄Si₃O₁₂ over the zone, without and with spin–orbit coupling, each started from r²SCAN, in our DFT code (38 atoms): 3,776 s on 16 vCPUs (Intel Xeon)."]}